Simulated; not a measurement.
{"property": "how strain changes a point defect's energies", "host": "β-Si3N4", "formula": "Si3N4", "defect": "O on a site of N paired with an interstitial O", "symbol": "O_N–O_i", "method": "Plane-wave PAW DFT, in a supercell of 168 sites with one k-point away from Γ, Gaussian smearing of 0.01 eV and no symmetry, at 0 K and without vibrations, dispersion or spin–orbit coupling. Each charge starts from its own lowest site, structure and spin, which a search of many sites, rebonded shapes and random moves had found in r²SCAN and HSE06, without strain and with an older build. HSE06 relaxed the atoms to 0.005 eV/Å without strain, and to 0.01 at each strain of the series. DD-r²SCAN and r²SCAN each moved the atoms again, without strain. Each method has its own lattice and elastic constants, and its cutoff's middle is 510 eV in HSE06, 570 eV in DD-r²SCAN and 570 eV in r²SCAN. DD-r²SCAN is a dielectric-dependent global hybrid on r²SCAN, whose 24.8% of exact exchange is the inverse of r²SCAN's optical permittivity. Each relaxed cell was searched for lower electronic states, with an open shell's net spin held. A strained one starts from the unstrained structure and magnetic order, so another form may come lower under strain. Dipoles come from the stress less the perfect supercell's, averaged over the defect's own symmetry. Charged formation energies have Kumagai and Oba's correction, with r²SCAN's static permittivity and its slope in the strain. Their dipoles take the band edge's own slope, in place of the program's estimated offset.", "known_error": "Against measurements, and as a share of their mean size, HSE06 missed the volumes of 12 dopants in Si, Ge, GaAs and diamond by 20% on average, the pressure shifts of 16 levels in Si, Ge, GaAs and InP by 19%, and the traceless dipoles of 6 defects in Si and diamond by 26%, with every clear sign right. Most of those levels' shifts are largely the band's own. No other host was checked, and so no oxide or nitride.", "definitions": "Strain and stress are positive in tension. The conventional cell's a lies along x and its b in the plane of x and y, and tensors are listed as xx, yy, zz, yz, xz and xy. The elastic dipole is minus the formation energy's slope in the strain, with the atoms' chemical potentials fixed. The relaxation volume is that energy's slope in the pressure, where 1 Å³ is 6.24 meV/GPa. It's the crystal's change of volume at a fixed number of sites. An atom's listed neighbours are only its nearest, and may leave out bonds that are over about a tenth longer. A charged defect's values depend on where its electrons go, and have the Fermi level tied to the valence band's top unless they name the conduction band. Where a strain splits either edge, dipoles and slopes take its mean, while the series takes the highest valence state and the lowest conduction one. Under biaxial strain the crystal is a film on the named plane with a free face, and under uniaxial stress a bar along the named direction with free sides, both by linear elasticity. Slopes are for the printed orientation under each equivalent plane or direction. The series takes at each sign the one that lowers the energy most, as if the defect could turn. Each charge is oriented and turned by itself, so the difference of two charges' printed slopes needn't be a level's. The values hold only for the printed form and its copies under the host's symmetry. Any form on an unlike site or along an unlike bond wasn't strained, though it can lie close in energy and have slopes of the other sign.", "notes": ["All the methods share a supercell and k-point that needn't have the host's symmetry. Where an unpaired electron has nearly equal orbitals to choose from, that can pick one or turn the dipole.", "At a biaxial strain of +2% in HSE06, the charge -1 may have changed its form, as an atom moved 0.51 Å and its energy is 28 meV lower than the stresses account for."], "host_crystal": {"space_group": "P6_3/m", "a_b_c_Å": {"HSE06": [7.598, 7.598, 2.903], "DD-r²SCAN": [7.566, 7.566, 2.892], "r²SCAN": [7.605, 7.605, 2.906]}, "volume_per_atom_Å3": {"HSE06": 10.36, "DD-r²SCAN": 10.24, "r²SCAN": 10.4}, "bulk_modulus_GPa": {"HSE06": 257, "DD-r²SCAN": 269, "r²SCAN": 254}, "elastic_constants_in_HSE06_GPa": {"C11": 439, "C12": 199, "C13": 116, "C33": 571, "C44": 109, "C66": 120}, "band_gap_eV": {"HSE06": 5.78, "DD-r²SCAN": 7.01, "r²SCAN": 4.99}, "gap_under_pressure_meV_per_GPa": {"HSE06": 13.8, "DD-r²SCAN": 14.1, "r²SCAN": 14.4}, "dipole_to_add_per_unit_charge_for_the_conduction_band_in_HSE06_eV": [-4.3, -4.3, 21.1, 0.0, 0.0, 0.0]}, "states": [{"charge": 0, "net_spin_μB": 1, "structure_in_HSE06": {"point_group_within_0.04_Å": "m", "in_words": "One O has 2 Si at 1.64 to 1.65 Å, and lies 0.19 Å from a site of N, which in the perfect crystal has 3 neighbours at a mean 1.73 Å. One O lies between the sites, with 1 Si at 1.63 Å. One Si lies between the sites, with 1 O at 1.63 Å and 3 N at 1.71 to 1.73 Å. A site of Si, which in the perfect crystal has 4 neighbours at a mean 1.73 Å, is empty, with 3 N at 1.77 to 1.79 Å and 1 O at 1.92 Å from its middle. The largest moments, in μB, are 0.61 on O.", "nearest_atoms_Å": ["Si -0.53 -0.23 0.00", "O 2.12 1.00 0.00", "O -1.95 -1.03 0.00", "Si 3.35 -0.10 0.00", "Si 2.17 2.64 0.00", "N 0.59 -1.52 0.00", "N -0.54 0.70 -1.46", "N -0.54 0.70 1.46"]}, "Bader_charges_and_volumes_in_HSE06": "O -1.69 e and 13.4 Å³; O -1.12 e and 13.4 Å³; Si +3.21 e and 3.0 Å³; the perfect host's N -2.39 e and 15.7 Å³; the perfect host's Si +3.19 e and 3.2 Å³", "elastic_dipole_eV": {"HSE06": [8.3, 6.1, -0.2, 0.0, 0.0, 0.3], "DD-r²SCAN": [8.6, 6.2, -0.9, 0.0, 0.0, -0.1], "r²SCAN": [8.2, 6.0, -0.7, 0.0, 0.0, 0.1]}, "relaxation_volume_Å3": {"HSE06": 3.1, "DD-r²SCAN": 2.9, "r²SCAN": 3.0}, "slopes_of_the_formation_energy": {"meV_per_%_of_biaxial_strain": {"(0 0 1)": {"HSE06": -145, "DD-r²SCAN": -152, "r²SCAN": -145}}, "meV_per_%_of_strain_under_uniaxial_stress": {"[1 0 0]": {"HSE06": -58, "DD-r²SCAN": -60, "r²SCAN": -58}, "[1 1 0]": {"HSE06": -38, "DD-r²SCAN": -34, "r²SCAN": -35}, "[0 1 0]": {"HSE06": -30, "DD-r²SCAN": -37, "r²SCAN": -33}}}}, {"charge": -1, "net_spin_μB": 0, "structure_in_HSE06": {"point_group_within_0.1_Å": "m", "in_words": "One O has 2 Si at 1.64 Å, and lies 0.20 Å from a site of N, which in the perfect crystal has 3 neighbours at a mean 1.73 Å. One O lies between the sites, with 1 Si at 1.60 Å and 1 Si at 1.92 Å. One Si lies between the sites, with 1 O at 1.60 Å and 3 N at 1.73 to 1.75 Å. A site of Si, which in the perfect crystal has 4 neighbours at a mean 1.73 Å, is empty, with 3 N at 1.78 to 1.79 Å and 1 O at 1.93 Å from its middle. The host's other largest moves are Si by 0.39 Å and N by 0.33 Å.", "nearest_atoms_Å": ["O -1.91 1.28 0.00", "Si -0.57 0.40 0.00", "O 2.01 -1.42 0.00", "Si 1.66 -3.02 0.00", "Si 3.45 -0.64 0.00", "N -0.99 -1.28 0.00", "N 0.34 0.79 -1.45", "N 0.34 0.79 1.44", "Si -2.09 3.19 0.00", "N -0.34 3.11 0.00"]}, "Bader_charges_and_volumes_in_HSE06": "O -1.69 e and 13.6 Å³; O -1.66 e and 13.7 Å³; Si +3.21 e and 3.0 Å³", "elastic_dipole_eV": {"HSE06": [12.2, -2.9, -0.3, 0.0, 0.0, 2.3], "DD-r²SCAN": [12.3, -2.8, -0.7, 0.0, 0.0, 2.7], "r²SCAN": [11.9, -2.2, -0.8, 0.0, 0.0, 2.4]}, "relaxation_volume_Å3": {"HSE06": 2.0, "DD-r²SCAN": 1.8, "r²SCAN": 2.0}, "relaxation_volume_with_the_Fermi_level_at_the_conduction_band_Å3": {"HSE06": -0.2, "DD-r²SCAN": -0.4, "r²SCAN": -0.3}, "slopes_of_the_formation_energy": {"meV_per_%_of_biaxial_strain": {"(0 0 1)": {"HSE06": -95, "DD-r²SCAN": -98, "r²SCAN": -100}}, "meV_per_%_of_strain_under_uniaxial_stress": {"[1 0 0]": {"HSE06": -135, "DD-r²SCAN": -136, "r²SCAN": -129}, "[1 1 0]": {"HSE06": -2, "DD-r²SCAN": -8, "r²SCAN": -8}, "[0 1 0]": {"HSE06": 55, "DD-r²SCAN": 59, "r²SCAN": 51}}}}, {"charge": -3, "net_spin_μB": 0, "structure_in_HSE06": {"point_group_within_0.1_Å": "1", "in_words": "One O lies between the sites, with 2 Si at 1.72 to 1.75 Å. One O lies between the sites, with 3 Si at 1.71 to 1.82 Å. A site of N, which in the perfect crystal has 3 neighbours at a mean 1.73 Å, is empty, with 1 Si at 1.28 Å and 2 Si at 1.71 to 1.75 Å from its middle. The host's other largest moves are Si by 0.49 Å and N by 0.37 Å.", "nearest_atoms_Å": ["O 1.19 -0.08 -0.15", "O -1.07 -0.21 -0.13", "Si 0.00 1.07 -0.72", "Si 0.13 -1.40 0.16", "Si -0.11 1.46 1.59", "Si -2.66 -1.03 0.22", "N 0.79 -2.22 -1.27"]}, "Bader_charges_and_volumes_in_HSE06": "O -1.65 e and 14.5 Å³; O -1.71 e and 10.4 Å³", "elastic_dipole_eV": {"HSE06": [2.1, 17.9, 4.9, 6.3, 4.0, 1.8], "DD-r²SCAN": [2.0, 18.9, 5.1, 6.7, 4.2, 1.7], "r²SCAN": [2.7, 19.0, 5.0, 6.3, 4.0, 1.7]}, "relaxation_volume_Å3": {"HSE06": 5.3, "DD-r²SCAN": 5.2, "r²SCAN": 5.7}, "relaxation_volume_with_the_Fermi_level_at_the_conduction_band_Å3": {"HSE06": -1.4, "DD-r²SCAN": -1.5, "r²SCAN": -1.2}, "slopes_of_the_formation_energy": {"meV_per_%_of_biaxial_strain": {"(0 0 1)": {"HSE06": -180, "DD-r²SCAN": -189, "r²SCAN": -198}}, "meV_per_%_of_strain_under_uniaxial_stress": {"[1 0 0]": {"HSE06": 60, "DD-r²SCAN": 66, "r²SCAN": 59}, "[1 1 0]": {"HSE06": -131, "DD-r²SCAN": -136, "r²SCAN": -137}, "[0 1 0]": {"HSE06": -86, "DD-r²SCAN": -94, "r²SCAN": -94}}}}], "levels": [{"transition": "(0/-1)", "above_the_valence_band_eV": {"HSE06": 1.26, "DD-r²SCAN": 1.86, "r²SCAN": 0.75}, "growth_of_its_distance_from_the_valence_band_meV_per_GPa": {"HSE06": -7, "DD-r²SCAN": -7, "r²SCAN": -6}, "growth_of_its_distance_from_the_conduction_band_meV_per_GPa": {"HSE06": 21, "DD-r²SCAN": 21, "r²SCAN": 21}}, {"transition": "(-1/-3)", "notes": ["These charges' lowest forms are different centres, on unlike sites. So this level and its shifts hold only if the defect can move from one to the other."], "above_the_valence_band_eV": {"HSE06": 5.56, "DD-r²SCAN": 6.3, "r²SCAN": 4.96}, "growth_of_its_distance_from_the_valence_band_meV_per_GPa": {"HSE06": 10, "DD-r²SCAN": 11, "r²SCAN": 12}, "growth_of_its_distance_from_the_conduction_band_meV_per_GPa": {"HSE06": 4, "DD-r²SCAN": 3, "r²SCAN": 3}}], "agreement_of_the_methods": "Each of the defect's volumes and slopes has 3 methods. Of the 18 that aren't close to zero, they agree on every sign, and their range is a median 9% of the largest size. They agree on the order of the charges' volumes.", "series_in_HSE06": {"hydrostatic_pressure": {"volume_change_%": [-1.5, 0.0, 1.5], "pressure_GPa": [3.96, 0.0, -3.74], "band_gap_eV": [5.837, 5.784, 5.731], "charge_0": {"change_in_formation_energy_meV": [70, 0, -77], "mean_distance_from_O_to_its_2_nearest_Si_Å": [1.64, 1.644, 1.648], "mean_distance_from_O_to_its_1_nearest_Si_Å": [1.632, 1.632, 1.632]}, "charge_-1": {"change_in_formation_energy_meV": [41, 0, -54], "mean_distance_from_O_to_its_2_nearest_Si_Å": [1.635, 1.639, 1.643], "mean_distance_from_O_to_its_1_nearest_Si_Å": [1.597, 1.6, 1.603]}, "charge_-3": {"change_in_formation_energy_meV": [120, 0, -132], "mean_distance_from_O_to_its_2_nearest_Si_Å": [1.734, 1.733, 1.731], "mean_distance_from_O_to_its_3_nearest_Si_Å": [1.761, 1.768, 1.774]}, "(0/-1)_above_the_valence_band_eV": [1.228, 1.256, 1.28], "(-1/-3)_between_different_centres_above_the_valence_band_eV": [5.601, 5.562, 5.522]}, "biaxial_strain_on_(0 0 1)": {"strain_%": [-2.0, -1.0, 0.0, 1.0, 2.0], "stress_GPa": [-12.24, -6.02, 0.0, 5.8, 11.34], "volume_change_per_unit_strain": 1.59, "band_gap_eV": [5.433, 5.61, 5.784, 5.918, 5.763], "rise_of_the_valence_top_beyond_its_mean_slope_meV": [2, 1, 0, 1, 4], "charge_0": {"change_in_formation_energy_meV": [241, 133, 0, -157, -336], "mean_distance_from_O_to_its_2_nearest_Si_Å": [1.633, 1.639, 1.644, 1.649, 1.655], "mean_distance_from_O_to_its_1_nearest_Si_Å": [1.634, 1.633, 1.632, 1.632, 1.631]}, "charge_-1": {"change_in_formation_energy_meV": [118, 77, 0, -116, -403], "mean_distance_from_O_to_its_2_nearest_Si_Å": [1.627, 1.633, 1.639, 1.645, 1.654], "mean_distance_from_O_to_its_1_nearest_Si_Å": [1.599, 1.598, 1.6, 1.604, 1.629]}, "charge_-3": {"change_in_formation_energy_meV": [272, 158, 0, -198, -439], "mean_distance_from_O_to_its_2_nearest_Si_Å": [1.733, 1.733, 1.733, 1.733, 1.732], "mean_distance_from_O_to_its_3_nearest_Si_Å": [1.746, 1.757, 1.768, 1.777, 1.785]}, "(0/-1)_above_the_valence_band_eV": [1.133, 1.2, 1.256, 1.297, 1.19], "(-1/-3)_between_different_centres_above_the_valence_band_eV": [5.638, 5.602, 5.562, 5.521, 5.543], "notes": ["At -2%, (-1/-3) lies in the conduction band, so the charge -3 isn't stable in the gap there, though the supercell holds it."]}, "uniaxial_stress_along_[1 0 0]_unless_another_is_named": {"strain_%": [-1.0, 0.0, 1.0], "stress_GPa": [-3.38, 0.0, 3.43], "volume_change_per_unit_strain": 0.46, "band_gap_eV": [5.732, 5.784, 5.831], "charge_0": {"direction": ["[0 1 0]", null, "[1 0 0]"], "change_in_formation_energy_meV": [35, 0, -62], "mean_distance_from_O_to_its_2_nearest_Si_Å": [1.64, 1.644, 1.643], "mean_distance_from_O_to_its_1_nearest_Si_Å": [1.633, 1.632, 1.632]}, "charge_-1": {"direction": ["[0 1 0]", null, "[1 0 0]"], "change_in_formation_energy_meV": [-64, 0, -140], "mean_distance_from_O_to_its_2_nearest_Si_Å": [1.64, 1.639, 1.641], "mean_distance_from_O_to_its_1_nearest_Si_Å": [1.601, 1.6, 1.605]}, "charge_-3": {"direction": ["[1 0 0]", null, "[1 1 0]"], "change_in_formation_energy_meV": [-69, 0, -135], "mean_distance_from_O_to_its_2_nearest_Si_Å": [1.733, 1.733, 1.732], "mean_distance_from_O_to_its_3_nearest_Si_Å": [1.765, 1.768, 1.778]}, "(0/-1)_above_the_valence_band_eV": [1.157, 1.256, 1.178], "(-1/-3)_between_different_centres_above_the_valence_band_eV": [5.559, 5.562, 5.564]}}, "run_times": ["HSE06 relaxation and search for lower states of the perfect supercell, in the DFT code (168 atoms): 25 s on one H200.", "HSE06 relaxation and search for lower states, in the DFT code (169 atoms): 26 s on one H100.", "HSE06 relaxations and searches for lower states under strain of the perfect supercell, in the DFT code, 4 runs (168 atoms): 36 to 72 s each on one H200.", "HSE06 relaxations and searches for lower states under strain, in the DFT code, 3 runs (169 atoms): 131 to 181 s each on one H200.", "HSE06 relaxation and search for lower states, in the DFT code, 3 runs (169 atoms): 23 to 30 s each on one H200.", "HSE06 relaxations and searches for lower states under strain of the perfect supercell, in the DFT code (168 atoms): 38 s on one H100.", "DD-r²SCAN relaxation and search for lower states of the perfect supercell, in the DFT code (168 atoms): 33 s on one H100.", "DD-r²SCAN relaxation and search for lower states, in the DFT code (169 atoms): 37 s on one H100.", "DD-r²SCAN relaxation and search for lower states, in the DFT code, 2 runs (169 atoms): 30 to 32 s each on one H200.", "r²SCAN relaxation and search for lower states of the perfect supercell, in the DFT code (168 atoms): 95 s on 8 vCPUs (AMD EPYC).", "r²SCAN relaxation and search for lower states, in the DFT code, 3 runs (169 atoms): 88 to 118 s each on 8 vCPUs (AMD EPYC)."]}